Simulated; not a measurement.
{"step": "Co(CH2CHCH2)* → Co(CH2CHCH)* + H*", "face": "CoSi₂(111)", "method": "r²SCAN+rVV10 single points in two plane-wave PAW programs, our DFT code and VASP 6.6.1 (at 600 eV, mostly on its GW or hard potentials, with real-space projectors and from a rough start in RPBE), on a saddle and the minima on its two sides, as rev-vdW-DF2 made them from a learned potential's path. They share the slab of 108 atoms, the k-mesh and the smearing. Both values are without spin, so that they can be compared. rev-vdW-DF2 found no moment at the saddle, though r²SCAN may have a lower, magnetic state. The minima needn't be the lowest states of the reactants and products, and a star marks what is adsorbed. This tests the programs, and says nothing of the functional's own error.", "bonded": {"before": "Co to 3 Co and 4 Si", "top": "Co to 3 Co and 4 Si; C to 1 Co and 1 Si; H to 1 Co", "after": "Co to 3 Co and 4 Si; C to 1 Si; H to 1 Co and 1 Si"}, "top_above_the_minimum_before_it_eV": {"our DFT code": 1.181, "VASP": 1.168, "difference": "0.013 eV, 1.1% of their mean size"}, "top_above_the_minimum_after_it_eV": {"our DFT code": 0.645, "VASP": 0.641, "difference": "0.004 eV, 0.6% of their mean size"}, "run_times": ["r²SCAN+rVV10 single point on a slab in our DFT code, with a search for lower electronic states, 3 runs (117 atoms): 208 to 226 s each on 16 vCPUs (AMD EPYC)."]}